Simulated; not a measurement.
{"formula": "RbAu2Tl2", "space_group": "C2/m", "property": "plasma frequency and Fermi velocity", "method": {"name": "r²SCAN", "program": "The DFT code and BoltzTraP2 26.3.1", "known_error": "In our tests on 28 metals, its plasma frequencies missed the measured ones by 13% in the median and were mostly too high, most of all in the magnets Fe and FeSn, at 1.7 and 2.6 times the measured."}, "notes": ["BoltzTraP2 interpolated the bands from 1020 irreducible k-points. The sums over the Fermi surface are at 300 K, without spin–orbit coupling. The plasma frequency is Drude's, unscreened. All electrons are taken to have one mean free path λ, which isn't calculated. Correlations that make electrons heavier are left out."], "caution": "The crystal's structure or ground state is in some doubt; see the notes after the results.", "values": {"plasma_frequency_eV": 3.7, "rms_fermi_velocity_1e5_m_per_s": 6.17, "resistivity_times_mean_free_path_1e-16_ohm_m2": 25.4, "lowest_plasma_frequency_eV": 2.86, "highest_plasma_frequency_eV": 4.28, "resistivity_times_mean_free_path_along_best_axis_1e-16_ohm_m2": 20.5, "resistivity_times_mean_free_path_along_worst_axis_1e-16_ohm_m2": 35.8}, "structure": {"cell": {"a": 12.175, "b": 4.72, "c": 5.466, "beta": 108.26}, "sites": [["Rb", "2a", 0, 0, 0], ["Au", "4i", 0.2562, 0, 0.8555], ["Tl", "4i", 0.3545, 0, 0.4312]], "relaxed_in": "r²SCAN", "starting_structure": "a guess, made by putting other elements into another crystal's structure, and relaxing or resizing it with learned potentials"}, "ground_state": {"method": "r²SCAN", "program": "dft", "energy_above_hull_meV_per_atom": 0, "magnetic_order": "none"}, "notes_on_the_results": {"notes": ["The plasma frequency is 4.28 eV along b, 3.83 at 2° from c and 2.86 at 2° from the normal to the bc plane, with a root mean square of 3.70. On their own k-mesh, these sums have 0.41 states per eV and atom at the Fermi level.", "The resistivity times λ is 20.5 × 10⁻¹⁶ Ω m² along b, 24.3 along c and 35.8 normal to the bc plane, with a harmonic mean of 25.4.", "The remaining notes are on the crystal's structure and ground state.", "Learned potentials relaxed some other structures of this formula and put them higher, and DFT didn't calculate them, so one may still be lower."]}, "run_times": {"this_property": ["r²SCAN single point with band energies (5 atoms, 315 k-points, bands at 139 k-points): 10 s on 4 vCPUs (AMD EPYC).", "r²SCAN single point with band energies, 4 runs (5 atoms, 315 k-points): from 5 s (bands at 440 k-points) to 23 s (bands at 1,020 k-points) on 16 vCPUs, summing to 42 s.", "BoltzTraP2, band interpolation and Boltzmann transport, 3 runs (5 atoms, 3 bands): from 10 s (139 irreducible k-points) to 11 s (1,020 irreducible k-points) on 4 vCPUs (AMD EPYC), summing to 31 s.", "Together these used 14 vCPU-minutes."]}}